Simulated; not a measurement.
{"material": "Ibam Ba₂ZnBi₂(010) on P4₂/nmc HfO₂(001)", "family": "junctions of semiconductors and insulators", "design": {"substrate": "HfO2 P4_2/nmc", "film": "Ba2ZnBi2", "fit": 1}, "method": "One abrupt interface between two stoichiometric slabs in vacuum, at 0 K, with the film strained to the substrate. Indices are on the axes of each space group's standard setting. Each crystal was relaxed beforehand in r²SCAN+rVV10 in VASP. The learned potential PET-MAD ranked its faces and endings, and with D3 chose the arrangement, and but for magnetic metals and some other magnets set the film's thinning and inner displacements and each slab's far face, which DFT holds as they are. r²SCAN+rVV10 in our DFT code (PAW, 480 eV, dipole correction) relaxed up to 6 Å on each side of the interface, and the same atoms of each slab alone, for up to three pairs of endings. The values are those of the pair with the highest work of separation less the cost of its two cuts, which is the potential's less what the bare slabs gain in DFT. Band edges are those of the unstrained bulk crystals in HSE06, plus any spin–orbit shift from r²SCAN in VASP, lined up by the atoms' potentials in each slab's middle, and followed to the interface along any field there.", "check_against_measurements": {"summary": "The valence offsets were compared with published measurements on 103 pairs, whatever face was measured, and the conduction offsets on 40, many of them derived from measured gaps. They were 0.91 and 0.93 eV off (root mean square). Half of the valence offsets were within 0.38 eV, but 19 missed by over 1 eV, and the worst by 3.9 eV. Sorted afterwards, those with a face that is said to be made neutral by a partly filled plane, or with a warning of a field, did no better than predicting no change, and those with a gap of over 6 eV were about 1.2 eV off. The work and the dipole are unchecked. About a fifth of the library was added after this comparison: most of its magnets, ordered alloys and semimetals, every crystal of over 24 atoms, and those with Pr, Nd or a noble gas.", "properties": {"valence offset": {"bar": "missed, with a mean error in a change of 0.92 eV, against a bar of 0.35 and 1.76 for predicting no change", "least_change_taken_as_resolved": "0.95 eV"}, "conduction offset": {"bar": "missed, with a mean error in a change of 0.70 eV, against a bar of 0.35 and 1.42 for predicting no change", "least_change_taken_as_resolved": "0.95 eV"}}}, "known_limit": "Our DFT code often warns that a k-mesh, which is shifted off Γ, lacks the crystal's symmetry. For 107 bulk crystals with that warning, the HSE06 gaps were within 0.1 eV of VASP's. Its effect on the slabs is untested.", "warnings": ["Spin–orbit coupling may close or invert Ba₂ZnBi₂'s gap, which these edges don't allow for, so they may be out by a few tenths of an eV.", "Nothing tests how far the two crystals would react in time, or whether this interface could be grown. Other faces, endings or oxygen contents can give very different values."], "substrate": {"formula": "HfO2", "space_group": "P4_2/nmc", "lattice_lengths_A": [3.564, 3.564, 5.152], "face": "(001)", "cells_in_the_ending": 1, "outer_planes_before_relaxing": "O, Hf at 1.0 Å, O at 2.1 Å, O at 2.6 Å", "on_the_relaxed_bare_face": "each element's outermost atom lies at a depth of 0.0 Å for O and 0.9 Å for Hf", "hse06_gap_eV": 6.3, "r2scan_rvv10_gap_without_spin_orbit_coupling_eV": 5.16, "spin_orbit_coupling_included": true, "bare_ionisation_energy_eV": 9.05, "bare_electron_affinity_eV": 2.75}, "film": {"formula": "Ba2ZnBi2", "space_group": "Ibam", "lattice_lengths_A": [7.304, 14.387, 7.094], "face": "(010)", "cells_in_the_ending": 1, "outer_planes_before_relaxing": "Ba₂, Bi₂ at 0.3 Å, Zn₂ at 1.9 Å", "on_the_relaxed_bare_face": "each element's outermost atom lies at a depth of 0.0 Å for Ba, 0.2 Å for Bi and 1.9 Å for Zn", "note": "The lattice lengths are the unstrained crystal's, and the bare levels the strained film's.", "hse06_gap_eV": 0.03, "r2scan_rvv10_gap_without_spin_orbit_coupling_eV": 0.37, "spin_orbit_coupling_included": true, "bare_ionisation_energy_eV": 2.55, "bare_electron_affinity_eV": 2.52}, "fit": "1 cell of Ba₂ZnBi₂(010) on 4 of HfO₂(001), with [001] along [100], in 50.8 Å² and 124 atoms; the film is strained by +0.5% and −2.4% in the plane and +0.8% along its normal", "values": {"valence_offset_eV": 5.03, "conduction_offset_eV": -1.24, "work_of_separation_J_per_m2": 0.88, "shortest_distance_across_A": 2.78, "interface_dipole_eV": -1.47, "alignment": "straddling (type I), with the lower conduction edge in Ba₂ZnBi₂ and the higher valence edge in Ba₂ZnBi₂"}, "standard_errors": {}, "definitions": {"valence_offset_eV": "The film's valence edge less the substrate's.", "conduction_offset_eV": "The film's conduction edge less the substrate's.", "work_of_separation_J_per_m2": "The energy to part the interface into two relaxed slabs, with the film still strained.", "shortest_distance_across_A": "The shortest distance between an atom of the substrate and one of the film.", "interface_dipole_eV": "How far joining raises the film's levels against the substrate's, from where a common vacuum level puts them."}, "search": ["the learned potential PET-MAD, with D3's dispersion, relaxed 32 placings, and has a work of separation of 0.93 J/m² for this one", "HfO₂ ends, before relaxing and in one cell of its face, in O, Hf at 1.0 Å, O at 2.1 Å, O at 2.6 Å", "Ba₂ZnBi₂ ends, before relaxing and in one cell of its face, in Ba₂, Bi₂ at 0.3 Å, Zn₂ at 1.9 Å"], "other_endings": [], "bonding": "shortest distance across 2.78 Å (Ba–O, the film's atom first); contacts within 1.17 times their covalent radii and 0.7 Å of both atoms' shortest: Ba–O 7.9 per nm² at 2.78–2.82 Å, Bi–Hf 3.9 per nm² at 3.20 Å", "structure": {"cell_A": [[7.128, 0.0, 0.0], [0.0, 7.128, 0.0], [0.0, 0.0, 60.48]], "symbols": "O Hf O O Hf O O Hf O O Hf O O Hf O O Hf O O Hf O O Hf O O Hf O O Hf O O Hf O O Hf O O Hf O O Hf O O Hf O O Hf O O Hf O O Hf O O Hf O O Hf O O Hf O O Hf O O Hf O O Hf O O Hf O O Hf O O Hf O O Hf O Ba Ba Bi Bi Zn Zn Bi Bi Ba Ba Ba Ba Bi Bi Zn Zn Bi Bi Ba Ba Ba Ba Bi Bi Zn Zn Bi Bi Ba Ba Ba Ba Bi Bi Zn Zn Bi Bi Ba Ba", "substrate_atoms": 84, "positions_from_the_learned_potential_A": [[1.76, 0.01, 7.43], [1.76, 1.79, 8.38], [7.11, 1.79, 9.31], [1.76, 0.01, 10.04], [7.1, 0.0, 11.01], [7.12, 1.78, 12.01], [1.78, 0.0, 12.61], [1.78, 1.78, 13.62], [0.0, 1.78, 14.66], [1.78, 0.0, 15.16], [0.0, 0.0, 16.2], [0.0, 1.78, 17.24], [1.78, 0.0, 17.74], [1.78, 1.78, 18.78], [0.02, 1.77, 19.85], [1.88, 0.01, 20.44], [7.12, 7.11, 21.3], [0.58, 1.67, 22.34], [2.26, 6.82, 23.31], [2.12, 1.7, 23.82], [0.57, 1.59, 25.11], [1.76, 3.57, 7.43], [1.76, 5.35, 8.38], [7.11, 5.36, 9.31], [1.76, 3.57, 10.04], [7.1, 3.56, 11.01], [7.12, 5.35, 12.01], [1.78, 3.56, 12.61], [1.78, 5.35, 13.62], [0.0, 5.35, 14.66], [1.78, 3.56, 15.16], [0.0, 3.56, 16.2], [0.0, 5.35, 17.24], [1.78, 3.56, 17.74], [1.78, 5.35, 18.78], [7.11, 5.61, 19.73], [1.72, 3.73, 20.45], [0.02, 3.42, 21.48], [0.0, 5.32, 22.27], [2.12, 3.71, 23.3], [2.16, 5.25, 24.52], [0.17, 5.4, 25.06], [5.32, 0.01, 7.43], [5.32, 1.79, 8.38], [3.54, 1.79, 9.31], [5.33, 0.01, 10.04], [3.54, 0.0, 11.01], [3.56, 1.78, 12.01], [5.35, 0.0, 12.61], [5.35, 1.78, 13.62], [3.56, 1.78, 14.66], [5.35, 0.0, 15.16], [3.56, 0.0, 16.2], [3.56, 1.78, 17.24], [5.35, 0.0, 17.74], [5.35, 1.78, 18.78], [3.55, 2.06, 19.73], [5.28, 0.16, 20.44], [3.58, 6.97, 21.48], [3.56, 1.75, 22.27], [5.68, 0.18, 23.25], [5.73, 1.72, 24.52], [3.73, 1.68, 25.06], [5.32, 3.57, 7.43], [5.32, 5.35, 8.38], [3.54, 5.36, 9.31], [5.33, 3.57, 10.04], [3.54, 3.56, 11.01], [3.56, 5.35, 12.01], [5.35, 3.56, 12.61], [5.35, 5.35, 13.62], [3.56, 5.35, 14.66], [5.35, 3.56, 15.16], [3.56, 3.56, 16.2], [3.56, 5.35, 17.24], [5.35, 3.56, 17.74], [5.35, 5.35, 18.78], [3.59, 5.33, 19.85], [5.44, 3.57, 20.44], [3.56, 3.54, 21.3], [4.15, 5.22, 22.35], [5.84, 3.3, 23.35], [5.69, 5.32, 23.82], [4.14, 5.36, 25.12], [5.73, 1.91, 53.04], [2.17, 4.98, 53.05], [2.17, 1.37, 52.76], [5.74, 5.51, 52.76], [3.96, 7.01, 51.11], [0.39, 7.01, 51.11], [2.17, 5.5, 49.5], [5.73, 1.37, 49.5], [5.73, 4.92, 49.14], [2.18, 1.96, 49.14], [2.17, 5.53, 45.82], [5.73, 1.35, 45.82], [5.75, 4.93, 45.49], [2.16, 1.96, 45.49], [0.39, 3.44, 43.85], [3.95, 3.44, 43.86], [5.72, 1.95, 42.22], [2.18, 4.92, 42.22], [2.17, 1.35, 41.89], [5.74, 5.52, 41.89], [5.74, 1.96, 38.57], [2.17, 4.92, 38.57], [2.18, 1.36, 38.24], [5.72, 5.52, 38.24], [3.95, 7.01, 36.6], [0.39, 7.0, 36.61], [2.16, 5.52, 34.97], [5.75, 1.36, 34.97], [5.73, 4.92, 34.64], [2.18, 1.96, 34.64], [2.16, 5.54, 31.31], [5.73, 1.36, 31.31], [5.72, 4.92, 31.0], [2.16, 1.98, 30.99], [0.38, 3.45, 29.34], [3.95, 3.46, 29.34], [5.72, 1.96, 27.79], [2.16, 4.95, 27.79], [2.17, 1.41, 27.34], [5.74, 5.5, 27.35]], "relaxed_positions_A": [[1.76, 0.01, 7.43], [1.76, 1.79, 8.38], [7.11, 1.79, 9.31], [1.76, 0.01, 10.04], [7.1, 0.0, 11.01], [7.12, 1.78, 12.01], [1.78, 0.0, 12.61], [1.78, 1.78, 13.62], [0.0, 1.78, 14.66], [1.78, 0.0, 15.16], [0.0, 0.0, 16.2], [0.0, 1.78, 17.24], [1.78, 0.0, 17.74], [1.78, 1.78, 18.78], [0.02, 1.75, 19.81], [1.89, -0.02, 20.42], [7.11, 7.11, 21.31], [0.61, 1.67, 22.3], [2.28, 6.82, 23.3], [2.14, 1.7, 23.82], [0.59, 1.56, 25.07], [1.76, 3.57, 7.43], [1.76, 5.35, 8.38], [7.11, 5.36, 9.31], [1.76, 3.57, 10.04], [7.1, 3.56, 11.01], [7.12, 5.35, 12.01], [1.78, 3.56, 12.61], [1.78, 5.35, 13.62], [0.0, 5.35, 14.66], [1.78, 3.56, 15.16], [0.0, 3.56, 16.2], [0.0, 5.35, 17.24], [1.78, 3.56, 17.74], [1.78, 5.35, 18.78], [7.11, 5.6, 19.71], [1.71, 3.71, 20.42], [0.02, 3.42, 21.5], [0.01, 5.32, 22.24], [2.13, 3.71, 23.28], [2.16, 5.24, 24.54], [0.17, 5.42, 25.03], [5.32, 0.01, 7.43], [5.32, 1.79, 8.38], [3.54, 1.79, 9.31], [5.33, 0.01, 10.04], [3.54, 0.0, 11.01], [3.56, 1.78, 12.01], [5.35, 0.0, 12.61], [5.35, 1.78, 13.62], [3.56, 1.78, 14.66], [5.35, 0.0, 15.16], [3.56, 0.0, 16.2], [3.56, 1.78, 17.24], [5.35, 0.0, 17.74], [5.35, 1.78, 18.78], [3.54, 2.05, 19.7], [5.28, 0.14, 20.41], [3.59, 6.97, 21.5], [3.57, 1.75, 22.24], [5.69, 0.17, 23.21], [5.73, 1.71, 24.53], [3.74, 1.66, 25.03], [5.32, 3.57, 7.43], [5.32, 5.35, 8.38], [3.54, 5.36, 9.31], [5.33, 3.57, 10.04], [3.54, 3.56, 11.01], [3.56, 5.35, 12.01], [5.35, 3.56, 12.61], [5.35, 5.35, 13.62], [3.56, 5.35, 14.66], [5.35, 3.56, 15.16], [3.56, 3.56, 16.2], [3.56, 5.35, 17.24], [5.35, 3.56, 17.74], [5.35, 5.35, 18.78], [3.59, 5.31, 19.82], [5.45, 3.54, 20.43], [3.55, 3.54, 21.3], [4.18, 5.21, 22.3], [5.86, 3.29, 23.35], [5.7, 5.32, 23.82], [4.16, 5.37, 25.08], [5.73, 1.91, 52.99], [2.17, 4.98, 52.99], [2.17, 1.38, 52.7], [5.74, 5.51, 52.71], [3.95, 7.01, 51.05], [0.39, 7.01, 51.05], [2.17, 5.51, 49.45], [5.73, 1.38, 49.45], [5.73, 4.92, 49.09], [2.17, 1.96, 49.09], [2.17, 5.53, 45.77], [5.73, 1.36, 45.77], [5.74, 4.93, 45.44], [2.15, 1.96, 45.44], [0.38, 3.44, 43.8], [3.95, 3.44, 43.81], [5.72, 1.95, 42.17], [2.18, 4.93, 42.16], [2.16, 1.35, 41.84], [5.74, 5.53, 41.83], [5.73, 1.97, 38.52], [2.16, 4.92, 38.52], [2.18, 1.37, 38.18], [5.72, 5.52, 38.18], [3.95, 7.01, 36.55], [0.38, 7.01, 36.55], [2.15, 5.52, 34.92], [5.74, 1.36, 34.91], [5.73, 4.92, 34.58], [2.17, 1.96, 34.58], [2.16, 5.52, 31.28], [5.73, 1.37, 31.28], [5.73, 4.93, 30.95], [2.17, 1.96, 30.95], [0.38, 3.44, 29.31], [3.95, 3.44, 29.31], [5.73, 1.95, 27.72], [2.16, 4.93, 27.72], [2.17, 1.39, 27.36], [5.74, 5.5, 27.37]], "largest_force_eV_per_A": 0.025}, "run_times": ["structure search with the learned potential PET-MAD and D3 (124 atoms): 321 s on 16 vCPUs (AMD EPYC).", "r²SCAN+rVV10 potentials and edges of a bulk crystal in our DFT code, 2 runs (6 to 10 atoms): 4 to 13 s each on 16 vCPUs (AMD EPYC).", "HSE06 band edges of a bulk crystal in our DFT code, 2 runs (6 to 10 atoms): 7 to 21 s each on 16 vCPUs (AMD EPYC).", "r²SCAN+rVV10 relaxation of a slab in our DFT code, 3 runs (40 to 124 atoms): 41 to 518 s each on 16 vCPUs (Intel Xeon).", "r²SCAN+rVV10 single point of a slab in our DFT code, 3 runs (40 to 124 atoms): 70 to 541 s each on 16 vCPUs (Intel Xeon)."]}